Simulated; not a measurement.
{"formula": "Fe3Al4", "space_group": "C2/m", "property": "altermagnetism and spin splitting", "method": {"name": "r²SCAN", "program": "dft", "known_error": "Its classing of a given order agreed with a second analysis for all 137 antiferromagnets in our tests, so it is as sure as the calculated order and structure."}, "notes": ["In the calculated order, spins are parallel out to 2.98 Å, and opposed in all of the Fe3–Fe3 pairs at 3.00 Å and in none of the Fe4–Fe4 pairs at 3.07 Å. An element's sites are numbered as they come in the structure. The real crystal's pattern can be another.", "The remaining notes are on the crystal's structure and ground state.", "r²SCAN can give a metal moments that are too large, or that the real one lacks, and can choose the wrong order."], "caution": "The crystal's structure or ground state is in some doubt; see the notes after the results.", "structure": {"cell": {"a": 10.154, "b": 7.55, "c": 7.694, "beta": 106.46}, "sites": [["Fe", "2a", 0, 0, 0], ["Fe", "4i", 0.218, 0, 0.6437], ["Fe", "4i", 0.4873, 0, 0.3011], ["Fe", "8j", 0.1311, 0.2031, 0.843], ["Al", "4i", 0.0449, 0, 0.3488], ["Al", "4i", 0.2625, 0, 0.0814], ["Al", "8j", 0.1119, 0.299, 0.1508], ["Al", "8j", 0.1458, 0.319, 0.5425]], "relaxed_in": "r²SCAN", "starting_structure": "a guess, made by putting other elements into another crystal's structure, and relaxing or resizing it with learned potentials"}, "values": {"is_altermagnet": false, "largest_spin_moment_within_a_sphere_μB": 2.41}, "ground_state": {"method": "r²SCAN", "program": "dft", "energy_above_hull_meV_per_atom": 0, "magnetic_order": "antiferromagnetic", "kind_of_order_is_decided_in_this_method": false}, "notes_on_the_results": {"notes": ["It isn't an altermagnet, since a translation takes one spin's atoms to the other's, which makes the two spins' bands the same at every k-point. None of the orders that were searched is one.", "The remaining notes are on the crystal's structure and ground state.", "The magnetic order is undecided, since the lowest states are too close to rank with confidence."]}}